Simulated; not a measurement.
{"property": "ideal tensile strength", "host": "SiC", "host_structure": "wurtzite", "load": "tension along [2 -1 -1 0]", "series": ["Ideal strengths of wurtzite SiC", "The ideal strength of wurtzite crystals in tension along [2 -1 -1 0]"], "definition": "The crystal is stretched along [2 -1 -1 0], which is z, with its atoms and the other five stresses relaxed. The x axis is along [0 0 0 1]. The ideal strength is the first peak of the true stress against the engineering strain, along a path that keeps the cell's periodicity and the symmetry that the load leaves. It is an upper bound for a crystal with no defects, and real ones usually fail far below it.", "method": "r²SCAN, PBEsol and RPBE each relaxed the crystal and followed its own path, in VASP 6.6.1 (a patched build), in a cell of 4 atoms with 3,000 k-points and Gaussian smearing of 0.1 eV. All values are from plane waves to 600 eV and the PAW datasets Si and C_GW_new. Stresses were corrected for the basis's Pulay stress. An optimiser of ours relaxed whatever the load's symmetry leaves free, until what was left should change the stress by about 1% or 0.02 GPa, though a point, even the peak, can be some 6% high where the crystal is about to give way. The highest point was then nudged, within that symmetry, and relaxed again more tightly. A fall of under 2% or 0.03 GPa isn't counted as a peak. The peak is the highest calculated point, so its strain can be off by half a step, and its stress can be about 2% low. HSE06 is a single point at r²SCAN's peak, on 192 k-points. Its stress is the slope of its energy along that path, with r²SCAN's change to the finer mesh added, so it only estimates its own peak. The runs had no spin, and at the highest stress a start from parallel moments found no lower state. r²SCAN's path was tested near its highest stress, and further back if it was unstable there. The test took the phonons by finite displacements (Phonopy), at the 8 wavevectors of a supercell of 32 atoms with 64 k-points, and long waves in every direction from the elastic constants under that stress. It misses instabilities at other wavevectors, and any that has healed by that strain. Wavevectors are in the conventional cell's reciprocal vectors. Gaps are those on the k-mesh. There is no spin–orbit coupling, zero-point motion or temperature.", "known_errors": "On the cases calculated so far, the main method missed its check against published measurements, most of them taken from abstracts or at second hand: the limit in tension should be at least the strength of the best whiskers, nanowires and sheets, and was 2.4 times that at the median of 31 axes. But it was over 10% below in 5, mostly fcc metals along [1 1 0], whose measurements are themselves doubtful. Over all, the order was right in 84% of the pairs whose measurements differ by over 30%. In a sample of cases, a finer k-mesh with less smearing moved most peaks by under 1%, but several metals' by up to 7%. Where a curve pauses, the mesh can also decide whether that pause counts as the first peak, and so change the value severalfold. Single points in a second code, our DFT code, on the same structures gave most peak stresses within 2%, and all over 1 GPa within 6%. Where PBEsol's peak was estimated in the same way as HSE06's, as a test, it missed that functional's own by 1% at the median, but by over 10% in a few cases.", "peak_stress_GPa": {"r2SCAN": 62.3, "PBEsol": 58.1, "RPBE": 55.4, "HSE06": 64.5}, "agreement": "The methods span 9.1 GPa, or 15% of their mean size.", "strain_at_the_peak_percent": {"r2SCAN": 27.5, "PBEsol": 27.5, "RPBE": 27.5}, "how_the_path_ends": {"r2SCAN, PBEsol and RPBE": "The stress passes through a smooth peak."}, "earlier_instability": "In r²SCAN no tested phonon or long wave is clearly unstable at a strain of 22.5%, where the stress is 97% of its highest.", "peak_stress_over_modulus_under_this_load_r2SCAN": 0.122, "unstrained_crystal": {"space_group": "P6_3mc (186)", "conventional_cell_to_which_the_indices_refer": {"r2SCAN": {"a_ang": 3.074, "c_ang": 5.047, "gamma": 120.0}, "PBEsol": {"a_ang": 3.078, "c_ang": 5.051, "gamma": 120.0}, "RPBE": {"a_ang": 3.105, "c_ang": 5.096, "gamma": 120.0}}, "modulus_under_this_load_from_the_elastic_constants_r2SCAN_GPa": 512, "the_same_from_a_parabola_through_the_path's_first_three_points_r2SCAN_GPa": 511, "structure_r2SCAN": {"cell_ang": [[0.0, 0.0, 3.074], [0.0, -2.662, -1.537], [5.047, 0.0, 0.0]], "atoms_ang": ["Si 0.003 -1.775 0.000", "Si 2.526 -0.887 1.537", "C 1.900 -1.775 0.000", "C 4.423 -0.887 1.537"]}}, "path_r2SCAN": {"columns": ["strain_percent", "stress_GPa", "energy_meV_per_atom", "volume_change_percent", "strain_along_x_percent", "strain_along_y_percent", "the_Si–C_bond_that_stretches_most_ang", "gap_eV"], "rows": ["0.0 | 0.0 | 0.0 | 0.0 | 0.0 | 0.0 | 1.882 | 2.65", "1.0 | 4.98 | 1.6 | 0.7 | -0.1 | -0.2 | 1.891 | 2.65", "2.5 | 12.0 | 9.8 | 1.8 | -0.2 | -0.5 | 1.903 | 2.62", "5.0 | 22.5 | 37.5 | 3.6 | -0.4 | -1.0 | 1.926 | 2.06", "7.5 | 31.6 | 80.4 | 5.3 | -0.5 | -1.5 | 1.951 | 1.56", "10.0 | 39.3 | 136.3 | 7.1 | -0.7 | -2.0 | 1.977 | 1.12", "12.5 | 45.7 | 202.9 | 8.8 | -0.9 | -2.5 | 2.004 | 0.74", "15.0 | 51.0 | 278.1 | 10.4 | -1.1 | -3.0 | 2.031 | 0.4", "17.5 | 55.1 | 359.9 | 12.0 | -1.2 | -3.5 | 2.06 | 0.13", "20.0 | 58.2 | 446.7 | 13.5 | -1.4 | -4.1 | 2.089 | 0.0", "22.5 | 60.4 | 536.8 | 14.9 | -1.6 | -4.7 | 2.118 | 0.0", "25.0 | 61.8 | 628.7 | 16.2 | -1.8 | -5.4 | 2.147 | 0.0", "27.5 | 62.3 | 721.2 | 17.2 | -2.1 | -6.1 | 2.175 | 0.0", "30.0 | 62.2 | 812.7 | 18.0 | -2.4 | -7.0 | 2.202 | 0.0", "32.5 | 61.7 | 902.5 | 18.5 | -2.7 | -8.1 | 2.228 | 0.0", "35.0 | 60.7 | 989.9 | 18.8 | -3.0 | -9.3 | 2.253 | 0.0"]}, "tests_of_stability_r2SCAN": {"columns": ["strain_percent", "lowest_phonon", "stiffness_of_the_softest_long_wave_GPa"], "rows": ["22.5 | 5.46 THz at q = (0, 0, 0.5) | 43.0"]}, "path_PBEsol_strain_percent_and_stress_GPa": "0.0 0.0; 1.0 4.63; 2.5 11.1; 5.0 21.0; 7.5 29.5; 10.0 36.8; 12.5 43.0; 15.0 47.9; 17.5 51.7; 20.0 54.5; 22.5 56.6; 25.0 57.8; 27.5 58.1; 30.0 57.8", "path_RPBE_strain_percent_and_stress_GPa": "0.0 0.0; 1.0 4.51; 2.5 10.8; 5.0 20.3; 7.5 28.4; 10.0 35.4; 12.5 41.1; 15.0 45.9; 17.5 49.5; 20.0 52.2; 22.5 54.0; 25.0 55.2; 27.5 55.4; 30.0 55.4; 32.5 54.8; 35.0 53.7", "at_the_highest_stress_r2SCAN": {"space_group": "Cmc2_1 (36)", "stresses_xx_yy_zz_yz_xz_xy_GPa_tension_positive": [0.01, 0.06, 62.3, 0.0, 0.0, 0.0], "bonds_in_the_cell_with_their_lengths_unstrained_and_here_ang": ["4 Si–C: 1.88 to 2.18", "2 Si–C: 1.88 to 1.87", "2 Si–C: 1.90 to 1.88"], "structure": {"cell_ang": [[0.0, 0.0, 3.92], [0.0, -2.499, -1.96], [4.943, 0.0, 0.0]], "atoms_ang": ["Si -0.004 -1.679 0.000", "Si 2.467 -0.820 1.960", "C 1.868 -1.549 0.000", "C 4.339 -0.950 1.960"]}}, "gaps_there_on_HSE06's_mesh_eV": {"HSE06": 0.0, "r2SCAN": 0.0}, "run_times": ["r²SCAN relaxation of the crystal, in VASP (4 atoms): 147 s on 16 vCPUs (AMD EPYC).", "r²SCAN relaxations along the path, in VASP (4 atoms): 613 s on 16 vCPUs (AMD EPYC).", "r²SCAN single point at the peak, and a trial of moments, in VASP (4 atoms): 195 s on 16 vCPUs (AMD EPYC).", "HSE06 single point at the peak, in VASP (4 atoms): 241 s on 32 vCPUs (AMD EPYC).", "r²SCAN single point at the peak, in VASP (4 atoms): 18 s on 16 vCPUs (AMD EPYC).", "r²SCAN phonons and stiffness of the unstrained crystal, in VASP (32 atoms): 774 s on 32 vCPUs (Intel Xeon).", "r²SCAN phonons and stiffness of the strained crystal, in VASP (32 atoms): 1,246 s on 32 vCPUs (Intel Xeon).", "PBEsol relaxation of the crystal, in VASP (4 atoms): 32 s on 16 vCPUs (AMD EPYC).", "PBEsol relaxations along the path, in VASP (4 atoms): 430 s on 16 vCPUs (AMD EPYC).", "RPBE relaxation of the crystal, in VASP (4 atoms): 30 s on 16 vCPUs (AMD EPYC).", "RPBE relaxations along the path, in VASP (4 atoms): 347 s on 16 vCPUs (Intel Xeon)."]}